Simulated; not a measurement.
{"series": "Local modes of N_O–v_O in wurtzite ZnO, by charge", "what_changes": "the charge", "about": "These values are gathered from the members' own records, and the series may have further members that aren't given here. A pair of members is compared in the methods that have both. The methods disagree on it if two put it in opposite orders, each by more than any stated margin, and it's otherwise too close to tell if one is within that margin. Signs are counted likewise. A percentage is null where the mean size is within the margin. Agreement between methods doesn't show that they're right.", "quantities": [{"quantity": "the harmonic wavenumber of the highest local vibrational mode of the defect's light atoms and their neighbours, in cm⁻¹", "methods_and_checks": ["Plane-wave PAW DFT in VASP, by finite displacements, in cells of 64 to 224 sites. Each method relaxes the defect itself, on one fixed lattice. A mode counts as local only outside the host's phonon bands, so a defect with none may still vibrate faster than one whose mode lies in a gap between them. Another method's value is for the mode that is highest in r²SCAN, though it may not be that method's own highest. It's r²SCAN's value times their ratio, which may be from a smaller cell or fewer k-points. A small v is a vacancy. For modes of heavier atoms, r²SCAN passed a check against 45 measured lines in semiconductors, with none in an oxide. It found no mode for one. Its harmonic values of the rest were 2.0% off on average and 9% at worst, and its changes between defects in one host were 8% off, with the right sign in 269 of the 270 that were over 3%. HSE06 was about 2% off, and PBEsol and RPBE 3 to 4% too low."], "members": [{"member": "-1", "note": "In r²SCAN it lies 9% above the host's phonon bands. The light atom with the largest share is N (83%), which is nearest to Zn at 1.91 Å and Zn at 1.92 Å.", "r²SCAN": 637.0, "HSE06": 653.0, "PBEsol": 620.0, "RPBE": 629.0}, {"member": "+1", "note": "In r²SCAN it lies 21% above the host's phonon bands. The light atom with the largest share is N (88%), which is nearest to Zn at 1.87 Å and Zn at 1.90 Å.", "r²SCAN": 705.0, "HSE06": 717.0, "PBEsol": 688.0, "RPBE": 698.0}, {"member": "+2", "note": "In r²SCAN it lies 14% above the host's phonon bands. The light atom with the largest share is N (88%), which is nearest to Zn at 1.87 Å and Zn at 1.93 Å.", "r²SCAN": 665.0, "HSE06": 662.0, "PBEsol": 660.0, "RPBE": 670.0}], "agreement": {"margin": 10.0, "all methods": {"on_each_member's_sign": {"agree": 3, "disagree": 0}, "on_each_pair's_order": {"agree": 2, "disagree": 0, "too_close_to_tell": 1}}, "HSE06 against r²SCAN": {"on_each_member's_sign": {"agree": 3, "disagree": 0}, "on_each_pair's_order": {"agree": 2, "disagree": 0, "too_close_to_tell": 1}, "mean_difference": 8.33, "mean_absolute_difference_as_percent_of_the_mean_size": 1.5, "mean_absolute_difference_in_changes_between_members_as_percent_of_their_mean_size": 27.9}, "PBEsol against r²SCAN": {"on_each_member's_sign": {"agree": 3, "disagree": 0}, "on_each_pair's_order": {"agree": 3, "disagree": 0}, "mean_difference": -13.0, "mean_absolute_difference_as_percent_of_the_mean_size": 1.9, "mean_absolute_difference_in_changes_between_members_as_percent_of_their_mean_size": 17.6}, "RPBE against r²SCAN": {"on_each_member's_sign": {"agree": 3, "disagree": 0}, "on_each_pair's_order": {"agree": 3, "disagree": 0}, "mean_difference": -3.33, "mean_absolute_difference_as_percent_of_the_mean_size": 1.0, "mean_absolute_difference_in_changes_between_members_as_percent_of_their_mean_size": 19.1}}}]}